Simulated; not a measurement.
{"material": "P4₂/mnm RuO₂(100) on R-3m KTbS₂(10-14)", "family": "metals on semiconductors and insulators", "design": {"substrate": "KTbS2", "film": "RuO2", "fit": 1}, "method": "One abrupt interface between two stoichiometric slabs in vacuum, at 0 K, with the film strained to the substrate. Indices are on the axes of each space group's standard setting. Each crystal was relaxed beforehand in r²SCAN+rVV10 in VASP. The learned potential PET-MAD ranked its faces and endings, and with D3 chose the arrangement, and but for magnetic metals and some other magnets set the film's thinning and inner displacements and each slab's far face, which DFT holds as they are. r²SCAN+rVV10 in our DFT code (PAW, 480 eV, dipole correction) relaxed up to 6 Å on each side of the interface, and the same atoms of each slab alone, for up to three pairs of endings. The values are those of the pair with the highest work of separation less the cost of its two cuts, which is the potential's less what the bare slabs gain in DFT. Band edges are those of the unstrained bulk crystals in HSE06, plus any spin–orbit shift from r²SCAN in VASP, lined up by the atoms' potentials in each slab's middle, and followed to the interface along any field there.", "check_against_measurements": {"summary": "The barriers were compared with published measurements on 249 pairs, whatever face was measured and with a pair's two barriers related by its measured gap, and were 0.45 eV off for electrons and 0.53 for holes (root mean square), with the largest misses on wide gaps. Their differences between two substrates under one metal beat predicting none, though for electrons only narrowly without the gaps of over 5 eV, but those between two metals on one substrate didn't: they were 0.44 eV off against 0.38, though 70% of those measured at 0.2 eV or more had the right sign. The works were compared with those of 62 pairs, mostly from liquid drops on ceramics or glass and then raised by 28% (the median by which the solid metals' calculated surface energies exceed their liquids' measured surface tensions), and were 0.76 J/m² too high on average, most of all on nitrides, SiC and diamond, and their differences were worse than predicting none (1.04 against 0.54 J/m²). The dipole is unchecked. Where two metals' barriers were calculated to differ by 0.65 eV or more, the measured difference was typically a third of that, so a ranking of metals is the calculation's, and may not hold in real contacts. The 25 electron barriers that were calculated at 0.6 eV or less, with 1.5 eV or more for holes, were 0.5 eV too low on average. About a fifth of the library was added after this comparison: most of its magnets, ordered alloys and semimetals, every crystal of over 24 atoms, and those with Pr, Nd or a noble gas. Eleven electron barriers with those metals, seven of them Cr's, were then 0.77 eV off, or 0.43 without Cr on BN, which was 2.2 eV too low. Three more were stopped unfinished.", "properties": {"electron barrier": {"bar": "missed, with an error in a change of substrate of 0.63 eV, against a bar of 0.40 and 1.31 for predicting no change", "least_change_taken_as_resolved": "0.65 eV"}, "hole barrier": {"bar": "missed, with an error in a change of substrate of 0.80 eV, against a bar of 0.40 and 1.71 for predicting no change", "least_change_taken_as_resolved": "0.8 eV"}}, "failed": {"a barrier's change between two metals on one substrate": "an error of 0.44 eV, against a bar of 0.40 and 0.38 for predicting no change", "work of separation": "an error in a change of 1.04 J/m², against a bar of 0.45 and 0.54 for predicting no change"}}, "known_limit": "Against measurements of liquid metals on crystals with a gap, this method's works of separation did worse than predicting no change. They are those of ideal, clean faces, and can be many times the measured ones, above all on diamond, SiC and nitrides. Where our DFT code holds a lanthanide's 4f shell in the core, it uses pslibrary's PAW files with an added f projector. That projector was set by agreement with VASP, so a repeat in VASP isn't wholly independent.", "warnings": ["The 4f electrons of Tb are held in the core, as for a trivalent atom, by pslibrary's PAW files with an added f projector that was set by agreement with VASP.", "Nothing tests how far the two crystals would react in time, or whether this interface could be grown. Other faces, endings or oxygen contents can give very different values."], "substrate": {"formula": "KTbS2", "space_group": "R-3m", "lattice_lengths_A": [4.038, 4.038, 21.829], "face": "(10-14)", "cells_in_the_ending": 1, "outer_planes_before_relaxing": "KTbS, S at 0.4 Å, KTbS at 3.1 Å", "on_the_relaxed_bare_face": "each element's outermost atom lies at a depth of 0.0 Å for K, 0.0 Å for S and 0.4 Å for Tb", "hse06_gap_eV": 3.14, "r2scan_rvv10_gap_without_spin_orbit_coupling_eV": 2.6, "spin_orbit_coupling_included": true, "bare_ionisation_energy_eV": 5.38, "bare_electron_affinity_eV": 2.24}, "film": {"formula": "RuO2", "space_group": "P4_2/mnm", "lattice_lengths_A": [4.469, 4.469, 3.11], "face": "(100)", "cells_in_the_ending": 1, "outer_planes_before_relaxing": "O, Ru at 0.9 Å, O at 1.7 Å, O at 2.2 Å", "on_the_relaxed_bare_face": "each element's outermost atom lies at a depth of 0.0 Å for O and 1.0 Å for Ru", "note": "The lattice lengths are the unstrained crystal's, and the bare levels the strained film's.", "bare_work_function_eV": 5.82}, "fit": "8 cells of RuO₂(100) on 3 of KTbS₂(10-14), with [010] along [20-2-1], in 104.7 Å² and 228 atoms; the film is strained by −2.6% and −3.3% in the plane and +4.1% along its normal", "values": {"electron_barrier_eV": 2.24, "hole_barrier_eV": 0.9, "work_of_separation_J_per_m2": 1.09, "shortest_distance_across_A": 2.16, "interface_dipole_eV": 1.35}, "standard_errors": {}, "definitions": {"electron_barrier_eV": "The substrate's conduction edge less the Fermi level.", "hole_barrier_eV": "The Fermi level less the substrate's valence edge.", "work_of_separation_J_per_m2": "The energy to part the interface into two relaxed slabs, with the film still strained.", "shortest_distance_across_A": "The shortest distance between an atom of the substrate and one of the film.", "interface_dipole_eV": "How far joining raises the film's levels against the substrate's, from where a common vacuum level puts them."}, "search": ["the learned potential PET-MAD, with D3's dispersion, relaxed 32 placings, and has a work of separation of 1.12 J/m² for this one", "KTbS₂ ends, before relaxing and in one cell of its face, in KTbS, S at 0.4 Å, KTbS at 3.1 Å", "RuO₂ ends, before relaxing and in one cell of its face, in O, Ru at 0.9 Å, O at 1.7 Å, O at 2.2 Å", "the potential has no spin, and was given Y in place of Tb"], "other_endings": [], "bonding": "shortest distance across 2.16 Å (O–Tb, the film's atom first); contacts within 1.17 times their covalent radii and 0.7 Å of both atoms' shortest: O–Tb 3.8 per nm² at 2.16–2.81 Å, O–K 4.8 per nm² at 2.42–3.00 Å, Ru–S 3.8 per nm² at 2.48–2.72 Å", "structure": {"cell_A": [[0.0, 8.642, 0.0], [-12.115, 0.0, 0.0], [0.0, 0.0, 48.0]], "symbols": "S K Tb S S K Tb S S K Tb S S K Tb S S K Tb S S K Tb S S K Tb S S K Tb S S K Tb S S K Tb S S K Tb S S K Tb S S K Tb S S K Tb S S K Tb S S K Tb S S K Tb S S K Tb S S K Tb S S K Tb S S K Tb S O Ru O O Ru O O Ru O O Ru O O Ru O O Ru O O Ru O O Ru O O Ru O O Ru O O Ru O O Ru O O Ru O O Ru O O Ru O O Ru O O Ru O O Ru O O Ru O O Ru O O Ru O O Ru O O Ru O O Ru O O Ru O O Ru O O Ru O O Ru O O Ru O O Ru O O Ru O O Ru O O Ru O O Ru O O Ru O O Ru O O Ru O O Ru O O Ru O O Ru O O Ru O O Ru O O Ru O O Ru O O Ru O O Ru O O Ru O O Ru O", "substrate_atoms": 84, "positions_from_the_learned_potential_A": [[-6.06, 8.43, 7.3], [-8.07, 5.93, 7.31], [-8.08, 1.52, 7.68], [-6.06, 3.44, 7.65], [-4.04, 1.64, 10.33], [-6.06, 7.82, 10.4], [-6.06, 3.56, 10.4], [-8.08, 5.41, 10.58], [-6.06, 3.53, 13.18], [-8.08, 1.09, 13.35], [-8.08, 5.42, 13.35], [-6.06, 7.3, 13.53], [-4.04, 5.42, 16.12], [-6.06, 2.98, 16.3], [-6.06, 7.3, 16.3], [-8.08, 0.54, 16.48], [-6.06, 7.31, 19.06], [-8.08, 4.87, 19.24], [-8.08, 0.55, 19.24], [-6.06, 2.43, 19.42], [-4.04, 0.53, 21.97], [-6.06, 6.74, 22.23], [-6.06, 2.47, 22.18], [-8.08, 4.34, 22.47], [-6.03, 2.32, 24.8], [-8.01, 8.46, 25.14], [-8.07, 4.07, 25.37], [-6.06, 6.06, 25.89], [-2.02, 8.43, 7.3], [-4.03, 5.93, 7.31], [-4.04, 1.52, 7.68], [-2.02, 3.44, 7.65], [-12.11, 1.64, 10.33], [-2.02, 7.82, 10.4], [-2.02, 3.56, 10.4], [-4.04, 5.41, 10.58], [-2.02, 3.53, 13.18], [-4.04, 1.09, 13.35], [-4.04, 5.42, 13.35], [-2.02, 7.3, 13.53], [-0.0, 5.42, 16.12], [-2.02, 2.98, 16.3], [-2.02, 7.3, 16.3], [-4.04, 0.54, 16.48], [-2.02, 7.31, 19.06], [-4.04, 4.87, 19.24], [-4.04, 0.55, 19.24], [-2.02, 2.43, 19.42], [-12.11, 0.54, 21.94], [-2.02, 6.74, 22.26], [-2.03, 2.44, 22.2], [-4.03, 4.34, 22.4], [-2.02, 2.31, 24.87], [-4.16, 8.46, 25.08], [-4.01, 4.12, 25.25], [-1.99, 6.07, 25.61], [-10.09, 8.43, 7.3], [-12.11, 5.93, 7.31], [-0.0, 1.52, 7.68], [-10.09, 3.44, 7.65], [-8.08, 1.64, 10.33], [-10.09, 7.82, 10.4], [-10.1, 3.56, 10.4], [-0.0, 5.41, 10.58], [-10.1, 3.53, 13.18], [-12.11, 1.09, 13.35], [-12.11, 5.42, 13.35], [-10.1, 7.3, 13.53], [-8.08, 5.42, 16.12], [-10.1, 2.98, 16.3], [-10.1, 7.3, 16.3], [-12.11, 0.54, 16.48], [-10.1, 7.31, 19.06], [-12.11, 4.87, 19.24], [-12.11, 0.55, 19.24], [-10.1, 2.43, 19.42], [-8.07, 0.53, 21.98], [-10.09, 6.73, 22.29], [-10.08, 2.44, 22.21], [-0.0, 4.31, 22.33], [-10.12, 2.31, 24.89], [-0.02, 8.45, 24.92], [-0.01, 4.16, 25.15], [-10.21, 6.06, 25.63], [-4.67, 6.82, 40.7], [-6.18, 7.43, 39.76], [-4.67, 8.43, 38.92], [-6.18, 6.25, 38.29], [-4.67, 5.34, 37.43], [-6.18, 0.12, 36.56], [-4.67, 6.6, 35.96], [-6.18, 7.49, 35.1], [-4.67, 8.38, 34.22], [-6.18, 6.22, 33.65], [-4.66, 5.35, 32.8], [-6.18, 0.13, 31.96], [-4.66, 6.59, 31.31], [-6.18, 7.53, 30.51], [-4.68, 8.42, 29.64], [-6.17, 6.4, 28.96], [-4.97, 5.16, 28.07], [-6.19, 0.36, 27.16], [-4.67, 2.5, 40.7], [-6.18, 3.11, 39.76], [-4.67, 4.11, 38.92], [-6.18, 1.93, 38.29], [-4.67, 1.02, 37.43], [-6.18, 4.44, 36.56], [-4.67, 2.28, 35.96], [-6.18, 3.17, 35.1], [-4.67, 4.06, 34.22], [-6.18, 1.9, 33.65], [-4.65, 1.0, 32.78], [-6.18, 4.46, 31.99], [-4.64, 2.31, 31.37], [-6.18, 3.21, 30.57], [-4.71, 4.14, 29.71], [-6.18, 1.94, 29.18], [-4.74, 1.01, 28.24], [-6.27, 3.81, 27.42], [-7.7, 6.82, 40.7], [-9.21, 7.43, 39.76], [-7.7, 8.43, 38.92], [-9.21, 6.25, 38.29], [-7.7, 5.34, 37.43], [-9.21, 0.12, 36.56], [-7.7, 6.6, 35.96], [-9.21, 7.49, 35.1], [-7.7, 8.38, 34.22], [-9.21, 6.22, 33.65], [-7.71, 5.35, 32.8], [-9.23, 0.09, 31.89], [-7.7, 6.59, 31.32], [-9.21, 7.44, 30.38], [-7.69, 8.42, 29.65], [-9.1, 6.23, 28.81], [-7.44, 5.18, 28.14], [-9.14, 0.39, 27.31], [-7.7, 2.5, 40.7], [-9.21, 3.11, 39.76], [-7.7, 4.11, 38.92], [-9.21, 1.93, 38.29], [-7.7, 1.02, 37.43], [-9.21, 4.44, 36.56], [-7.7, 2.28, 35.96], [-9.21, 3.17, 35.1], [-7.7, 4.06, 34.22], [-9.21, 1.9, 33.65], [-7.72, 1.01, 32.79], [-9.22, 4.46, 31.95], [-7.73, 2.31, 31.37], [-9.23, 3.23, 30.48], [-7.67, 4.16, 29.75], [-9.19, 1.94, 29.06], [-7.62, 1.01, 28.25], [-8.96, 4.21, 27.37], [-10.73, 6.82, 40.7], [-0.13, 7.43, 39.76], [-10.73, 8.43, 38.92], [-0.13, 6.25, 38.29], [-10.73, 5.34, 37.43], [-0.13, 0.12, 36.56], [-10.73, 6.6, 35.96], [-0.13, 7.49, 35.1], [-10.73, 8.38, 34.22], [-0.13, 6.22, 33.65], [-10.73, 5.34, 32.78], [-0.13, 0.07, 31.86], [-10.73, 6.54, 31.23], [-0.13, 7.42, 30.32], [-10.72, 8.35, 29.53], [-0.12, 6.22, 28.72], [-10.61, 5.26, 27.97], [-0.12, 0.38, 27.27], [-10.73, 2.5, 40.7], [-0.13, 3.11, 39.76], [-10.73, 4.11, 38.92], [-0.13, 1.93, 38.29], [-10.73, 1.02, 37.43], [-0.13, 4.44, 36.56], [-10.73, 2.28, 35.96], [-0.13, 3.17, 35.1], [-10.73, 4.06, 34.22], [-0.13, 1.9, 33.65], [-10.74, 0.99, 32.75], [-0.13, 4.46, 31.92], [-10.75, 2.3, 31.3], [-0.13, 3.25, 30.43], [-10.71, 4.16, 29.59], [-0.12, 1.96, 29.0], [-10.7, 1.01, 28.19], [-0.11, 4.29, 27.29], [-1.64, 6.82, 40.7], [-3.16, 7.43, 39.76], [-1.64, 8.43, 38.92], [-3.16, 6.25, 38.29], [-1.64, 5.34, 37.43], [-3.16, 0.12, 36.56], [-1.64, 6.6, 35.96], [-3.16, 7.49, 35.1], [-1.64, 8.38, 34.22], [-3.16, 6.22, 33.65], [-1.64, 5.34, 32.77], [-3.14, 0.08, 31.88], [-1.64, 6.54, 31.22], [-3.17, 7.43, 30.35], [-1.65, 8.35, 29.52], [-3.28, 6.22, 28.77], [-1.74, 5.25, 27.96], [-3.22, 0.39, 27.3], [-1.64, 2.5, 40.7], [-3.16, 3.11, 39.76], [-1.64, 4.11, 38.92], [-3.16, 1.93, 38.29], [-1.64, 1.02, 37.43], [-3.16, 4.44, 36.56], [-1.64, 2.28, 35.96], [-3.16, 3.17, 35.1], [-1.64, 4.06, 34.22], [-3.16, 1.9, 33.65], [-1.63, 0.99, 32.74], [-3.15, 4.46, 31.94], [-1.63, 2.31, 31.3], [-3.15, 3.23, 30.46], [-1.66, 4.16, 29.58], [-3.18, 1.94, 29.04], [-1.66, 1.01, 28.18], [-3.41, 4.21, 27.33]], "relaxed_positions_A": [[-6.06, 8.43, 7.3], [-8.07, 5.93, 7.31], [-8.08, 1.52, 7.68], [-6.06, 3.44, 7.65], [-4.04, 1.64, 10.33], [-6.06, 7.82, 10.4], [-6.06, 3.56, 10.4], [-8.08, 5.41, 10.58], [-6.06, 3.53, 13.18], [-8.08, 1.09, 13.35], [-8.08, 5.42, 13.35], [-6.06, 7.3, 13.53], [-4.04, 5.42, 16.12], [-6.06, 2.98, 16.3], [-6.06, 7.3, 16.3], [-8.08, 0.54, 16.48], [-6.06, 7.31, 19.06], [-8.08, 4.87, 19.24], [-8.08, 0.55, 19.24], [-6.06, 2.43, 19.42], [-4.05, 0.55, 21.99], [-6.06, 6.75, 22.19], [-6.06, 2.47, 22.17], [-8.09, 4.36, 22.49], [-6.04, 2.36, 24.84], [-7.99, 8.48, 25.11], [-8.09, 4.1, 25.33], [-6.07, 6.13, 26.0], [-2.02, 8.43, 7.3], [-4.03, 5.93, 7.31], [-4.04, 1.52, 7.68], [-2.02, 3.44, 7.65], [-12.11, 1.64, 10.33], [-2.02, 7.82, 10.4], [-2.02, 3.56, 10.4], [-4.04, 5.41, 10.58], [-2.02, 3.53, 13.18], [-4.04, 1.09, 13.35], [-4.04, 5.42, 13.35], [-2.02, 7.3, 13.53], [0.0, 5.42, 16.12], [-2.02, 2.98, 16.3], [-2.02, 7.3, 16.3], [-4.04, 0.54, 16.48], [-2.02, 7.31, 19.06], [-4.04, 4.87, 19.24], [-4.04, 0.55, 19.24], [-2.02, 2.43, 19.42], [-12.12, 0.56, 21.96], [-2.02, 6.75, 22.23], [-2.03, 2.44, 22.19], [-4.02, 4.36, 22.43], [-2.02, 2.32, 24.94], [-4.17, 8.48, 25.05], [-4.01, 4.15, 25.24], [-1.98, 6.13, 25.66], [-10.09, 8.43, 7.3], [-12.11, 5.93, 7.31], [-0.0, 1.52, 7.68], [-10.09, 3.44, 7.65], [-8.08, 1.64, 10.33], [-10.09, 7.82, 10.4], [-10.1, 3.56, 10.4], [-0.0, 5.41, 10.58], [-10.1, 3.53, 13.18], [-12.11, 1.09, 13.35], [-12.11, 5.42, 13.35], [-10.1, 7.3, 13.53], [-8.08, 5.42, 16.12], [-10.1, 2.98, 16.3], [-10.1, 7.3, 16.3], [-12.11, 0.54, 16.48], [-10.1, 7.31, 19.06], [-12.11, 4.87, 19.24], [-12.11, 0.55, 19.24], [-10.1, 2.43, 19.42], [-8.08, 0.55, 22.01], [-10.1, 6.75, 22.25], [-10.09, 2.44, 22.2], [-0.01, 4.33, 22.36], [-10.13, 2.32, 24.95], [-0.01, 8.47, 24.89], [-0.02, 4.19, 25.17], [-10.23, 6.12, 25.68], [-4.66, 6.8, 40.68], [-6.18, 7.4, 39.75], [-4.66, 8.4, 38.91], [-6.18, 6.23, 38.28], [-4.66, 5.32, 37.42], [-6.18, 0.1, 36.55], [-4.66, 6.58, 35.95], [-6.18, 7.47, 35.09], [-4.66, 8.35, 34.21], [-6.18, 6.19, 33.64], [-4.66, 5.3, 32.79], [-6.18, 0.09, 31.94], [-4.65, 6.54, 31.3], [-6.17, 7.5, 30.51], [-4.66, 8.37, 29.62], [-6.17, 6.34, 28.99], [-4.93, 5.15, 28.09], [-6.18, 0.37, 27.22], [-4.66, 2.47, 40.68], [-6.18, 3.08, 39.75], [-4.66, 4.08, 38.91], [-6.18, 1.91, 38.28], [-4.66, 1.0, 37.42], [-6.18, 4.42, 36.55], [-4.66, 2.25, 35.95], [-6.18, 3.15, 35.09], [-4.66, 4.03, 34.21], [-6.18, 1.87, 33.64], [-4.64, 0.97, 32.77], [-6.17, 4.4, 31.97], [-4.64, 2.26, 31.34], [-6.17, 3.18, 30.53], [-4.68, 4.1, 29.69], [-6.17, 1.89, 29.13], [-4.69, 0.97, 28.25], [-6.25, 3.84, 27.43], [-7.69, 6.8, 40.68], [-9.2, 7.4, 39.75], [-7.69, 8.4, 38.91], [-9.21, 6.23, 38.28], [-7.69, 5.32, 37.42], [-9.21, 0.1, 36.55], [-7.69, 6.58, 35.95], [-9.2, 7.47, 35.09], [-7.69, 8.35, 34.21], [-9.21, 6.19, 33.64], [-7.69, 5.3, 32.79], [-9.23, 0.04, 31.87], [-7.69, 6.54, 31.3], [-9.2, 7.4, 30.38], [-7.69, 8.37, 29.64], [-9.09, 6.2, 28.81], [-7.43, 5.18, 28.14], [-9.17, 0.32, 27.26], [-7.69, 2.47, 40.68], [-9.2, 3.08, 39.75], [-7.69, 4.08, 38.91], [-9.21, 1.91, 38.28], [-7.69, 1.0, 37.42], [-9.21, 4.42, 36.55], [-7.69, 2.25, 35.95], [-9.2, 3.15, 35.09], [-7.69, 4.03, 34.21], [-9.21, 1.87, 33.64], [-7.71, 0.97, 32.77], [-9.21, 4.42, 31.94], [-7.72, 2.27, 31.35], [-9.22, 3.22, 30.47], [-7.68, 4.11, 29.71], [-9.21, 1.94, 29.03], [-7.67, 0.96, 28.27], [-8.96, 4.21, 27.37], [-10.72, 6.8, 40.68], [-0.12, 7.4, 39.75], [-10.72, 8.4, 38.91], [-0.12, 6.23, 38.28], [-10.72, 5.32, 37.42], [-0.12, 0.1, 36.55], [-10.72, 6.58, 35.95], [-0.12, 7.47, 35.09], [-10.72, 8.35, 34.21], [-0.12, 6.19, 33.64], [-10.73, 5.3, 32.77], [-0.12, 0.04, 31.84], [-10.73, 6.49, 31.22], [-0.12, 7.38, 30.33], [-10.71, 8.32, 29.52], [-0.12, 6.22, 28.69], [-10.61, 5.25, 27.98], [-0.11, 0.35, 27.26], [-10.72, 2.47, 40.68], [-0.12, 3.08, 39.75], [-10.72, 4.08, 38.91], [-0.12, 1.91, 38.28], [-10.72, 1.0, 37.42], [-0.12, 4.42, 36.55], [-10.72, 2.25, 35.95], [-0.12, 3.15, 35.09], [-10.72, 4.03, 34.21], [-0.12, 1.87, 33.64], [-10.73, 0.96, 32.73], [-0.12, 4.41, 31.91], [-10.73, 2.27, 31.3], [-0.12, 3.22, 30.41], [-10.71, 4.14, 29.58], [-0.12, 1.93, 28.99], [-10.69, 0.97, 28.17], [-0.1, 4.23, 27.32], [-1.63, 6.8, 40.68], [-3.15, 7.4, 39.75], [-1.63, 8.4, 38.91], [-3.15, 6.23, 38.28], [-1.63, 5.32, 37.42], [-3.15, 0.1, 36.55], [-1.63, 6.58, 35.95], [-3.15, 7.47, 35.09], [-1.63, 8.35, 34.21], [-3.15, 6.19, 33.64], [-1.63, 5.3, 32.77], [-3.13, 0.03, 31.86], [-1.63, 6.49, 31.22], [-3.15, 7.39, 30.36], [-1.64, 8.32, 29.51], [-3.27, 6.19, 28.77], [-1.72, 5.24, 27.97], [-3.18, 0.33, 27.27], [-1.63, 2.47, 40.68], [-3.15, 3.08, 39.75], [-1.63, 4.08, 38.91], [-3.15, 1.91, 38.28], [-1.63, 1.0, 37.42], [-3.15, 4.42, 36.55], [-1.63, 2.25, 35.95], [-3.15, 3.15, 35.09], [-1.63, 4.03, 34.21], [-3.15, 1.87, 33.64], [-1.63, 0.96, 32.73], [-3.14, 4.42, 31.94], [-1.62, 2.27, 31.3], [-3.14, 3.21, 30.46], [-1.64, 4.14, 29.57], [-3.14, 1.93, 29.02], [-1.65, 0.98, 28.16], [-3.38, 4.2, 27.34]], "largest_force_eV_per_A": 0.1}, "run_times": ["structure search with the learned potential PET-MAD and D3 (228 atoms): 457 s on 16 vCPUs (Intel Xeon).", "r²SCAN+rVV10 potentials and edges of a bulk crystal in our DFT code (4 atoms): 4 s on 16 vCPUs (AMD EPYC).", "HSE06 band edges of a bulk crystal in our DFT code (4 atoms): 38 s on 16 vCPUs (Intel Xeon).", "r²SCAN+rVV10 relaxation of a slab in our DFT code, 3 runs (84 to 228 atoms): 91 to 2,137 s each on 16 vCPUs (Intel Xeon).", "r²SCAN+rVV10 single point of a slab in our DFT code (228 atoms): 963 s on 60 vCPUs (Intel Xeon).", "r²SCAN+rVV10 single point of a slab in our DFT code, 2 runs (84 to 144 atoms): 180 to 222 s each on 16 vCPUs (Intel Xeon)."]}